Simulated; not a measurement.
{"material": "R-3m RbSmS₂(10-14) on Pnna BiNbO₄(100)", "family": "junctions of semiconductors and insulators", "design": {"substrate": "BiNbO4", "film": "RbSmS2", "fit": 1}, "method": "One abrupt interface between two stoichiometric slabs in vacuum, at 0 K, with the film strained to the substrate. Indices are on the axes of each space group's standard setting. Each crystal was relaxed beforehand in r²SCAN+rVV10 in VASP. The learned potential PET-MAD ranked its faces and endings, and with D3 chose the arrangement, and but for magnetic metals and some other magnets set the film's thinning and inner displacements and each slab's far face, which DFT holds as they are. r²SCAN+rVV10 in our DFT code (PAW, 480 eV, dipole correction) relaxed up to 6 Å on each side of the interface, and the same atoms of each slab alone, for up to three pairs of endings. The values are those of the pair with the highest work of separation less the cost of its two cuts, which is the potential's less what the bare slabs gain in DFT. Band edges are those of the unstrained bulk crystals in HSE06, plus any spin–orbit shift, lined up by the atoms' potentials in each slab's middle, and followed to the interface along any field there. The spin–orbit shifts of BiNbO₄ are HSE06's own, on that build. They're how far the whole zone's edges move, against the mean potential, when the coupling is turned on. The spin–orbit shifts of RbSmS₂ are from r²SCAN in VASP.", "check_against_measurements": {"summary": "The valence offsets were compared with published measurements on 103 pairs, whatever face was measured, and the conduction offsets on 40, many of them derived from measured gaps. They were 0.91 and 0.93 eV off (root mean square). Half of the valence offsets were within 0.38 eV, but 19 missed by over 1 eV, and the worst by 3.9 eV. Sorted afterwards, those with a face that is said to be made neutral by a partly filled plane, or with a warning of a field, did no better than predicting no change, and those with a gap of over 6 eV were about 1.2 eV off. The work and the dipole are unchecked. About a fifth of the library was added after this comparison: most of its magnets, ordered alloys and semimetals, every crystal of over 24 atoms, and those with Pr, Nd or a noble gas.", "properties": {"valence offset": {"bar": "missed, with a mean error in a change of 0.92 eV, against a bar of 0.35 and 1.76 for predicting no change", "least_change_taken_as_resolved": "0.95 eV"}, "conduction offset": {"bar": "missed, with a mean error in a change of 0.70 eV, against a bar of 0.35 and 1.42 for predicting no change", "least_change_taken_as_resolved": "0.95 eV"}}}, "known_limit": "Where our DFT code holds a lanthanide's 4f shell in the core, it uses pslibrary's PAW files with an added f projector. That projector was set by agreement with VASP, so a repeat in VASP isn't wholly independent. Our DFT code often warns that a k-mesh, which is shifted off Γ, lacks the crystal's symmetry. For 107 bulk crystals with that warning, the HSE06 gaps were within 0.1 eV of VASP's. Its effect on the slabs is untested.", "warnings": ["The 4f electrons of Sm are held in the core, as for a trivalent atom, by pslibrary's PAW files with an added f projector that was set by agreement with VASP.", "Nothing tests how far the two crystals would react in time, or whether this interface could be grown. Other faces, endings or oxygen contents can give very different values."], "caution": "Some of these results are doubtful; see the notes after them.", "substrate": {"formula": "BiNbO4", "space_group": "Pnna", "lattice_lengths_A": [5.681, 11.672, 4.98], "face": "(100)", "cells_in_the_ending": 1, "outer_planes_before_relaxing": "O₂, NbO₂ at 0.3 Å, Bi₂ at 1.0 Å, NbO₂ at 1.6 Å", "on_the_relaxed_bare_face": "each element's outermost atom lies at a depth of 0.0 Å for O, 0.8 Å for Bi and 1.2 Å for Nb", "hse06_gap_eV": 4.03, "r2scan_rvv10_gap_without_spin_orbit_coupling_eV": 3.42, "spin_orbit_coupling_included": true, "bare_ionisation_energy_eV": 7.59, "bare_electron_affinity_eV": 3.56}, "film": {"formula": "RbSmS2", "space_group": "R-3m", "lattice_lengths_A": [4.138, 4.138, 22.897], "face": "(10-14)", "cells_in_the_ending": 1, "outer_planes_before_relaxing": "RbSmS, S at 0.4 Å", "on_the_relaxed_bare_face": "each element's outermost atom lies at a depth of 0.0 Å for Rb, 0.0 Å for S and 0.4 Å for Sm", "note": "The lattice lengths are the unstrained crystal's, and the bare levels the strained film's.", "hse06_gap_eV": 3.09, "r2scan_rvv10_gap_without_spin_orbit_coupling_eV": 2.55, "spin_orbit_coupling_included": true, "bare_ionisation_energy_eV": 5.24, "bare_electron_affinity_eV": 2.15}, "fit": "3 cells of RbSmS₂(10-14) on 2 of BiNbO₄(100), with [12-3-1] along [001], in 116.3 Å² and 240 atoms; the film is strained by +3.8% and +0.2% in the plane and −0.5% along its normal", "values": {"valence_offset_eV": 1.62, "conduction_offset_eV": 0.68, "work_of_separation_J_per_m2": 0.87, "shortest_distance_across_A": 2.3, "interface_dipole_eV": -0.73, "alignment": "staggered (type II), with the lower conduction edge in BiNbO₄ and the higher valence edge in RbSmS₂"}, "standard_errors": {}, "definitions": {"valence_offset_eV": "The film's valence edge less the substrate's.", "conduction_offset_eV": "The film's conduction edge less the substrate's.", "work_of_separation_J_per_m2": "The energy to part the interface into two relaxed slabs, with the film still strained.", "shortest_distance_across_A": "The shortest distance between an atom of the substrate and one of the film.", "interface_dipole_eV": "How far joining raises the film's levels against the substrate's, from where a common vacuum level puts them."}, "search": ["the learned potential PET-MAD, with D3's dispersion, relaxed 32 placings, and has a work of separation of 0.95 J/m² for this one", "BiNbO₄ ends, before relaxing and in one cell of its face, in O₂, NbO₂ at 0.3 Å, Bi₂ at 1.0 Å, NbO₂ at 1.6 Å", "RbSmS₂ ends, before relaxing and in one cell of its face, in RbSmS, S at 0.4 Å", "the potential has no spin, and was given Y in place of Sm"], "other_endings": [], "bonding": "shortest distance across 2.30 Å (Sm–O, the film's atom first); contacts within 1.17 times their covalent radii and 0.7 Å of both atoms' shortest: Sm–O 3.4 per nm² at 2.30–2.38 Å, S–Nb 0.9 per nm² at 2.54 Å, S–Bi 1.7 per nm² at 2.59–2.66 Å, Rb–O 5.2 per nm² at 2.86–3.17 Å, Rb–Bi 0.9 per nm² at 3.56 Å", "structure": {"cell_A": [[-9.96, 0.0, 0.0], [-4.98, -11.672, 0.0], [0.0, 0.0, 50.4]], "symbols": "O O O O Nb Bi Bi Nb O O O O O O O O Nb Bi Bi Nb O O O O O O O O Nb Bi Bi Nb O O O O O O O O Nb Bi Bi Nb O O O O O O O O Nb Bi Bi Nb O O O O O O O O Nb Bi Bi Nb O O O O O O O O Nb Bi Bi Nb O O O O O O O O Nb Bi Bi Nb O O O O O O O O Nb Bi Bi Nb O O O O O O O O Nb Bi Bi Nb O O O O O O O O Nb Bi Bi Nb O O O O O O O O Nb Bi Bi Nb O O O O O O O O Nb Bi Bi Nb O O O O O O O O Nb Bi Bi Nb O O O O S Rb Sm S S Rb Sm S S Rb Sm S S Rb Sm S S Rb Sm S S Rb Sm S S Rb Sm S S Rb Sm S S Rb Sm S S Rb Sm S S Rb Sm S S Rb Sm S S Rb Sm S S Rb Sm S S Rb Sm S S Rb Sm S S Rb Sm S S Rb Sm S", "substrate_atoms": 168, "positions_from_the_learned_potential_A": [[-5.37, -9.77, 7.27], [-6.97, -7.35, 7.04], [-10.1, -4.0, 7.86], [-7.5, -2.47, 7.45], [-6.28, -8.41, 8.25], [-9.12, -11.25, 8.1], [-8.7, -5.6, 7.84], [-6.38, -2.88, 8.72], [-9.76, -7.33, 8.95], [-7.7, -9.65, 8.85], [-5.55, -1.04, 9.04], [-7.37, -4.75, 9.24], [-9.84, -10.27, 9.96], [-7.29, -7.44, 9.95], [-5.15, -3.54, 10.54], [-7.52, -2.26, 10.37], [-8.63, -8.73, 10.55], [-1.17, -0.08, 11.02], [-6.32, -5.74, 10.97], [-8.76, -2.94, 11.59], [-4.92, -8.01, 11.68], [-7.53, -9.57, 11.74], [-9.51, -1.11, 11.95], [-7.95, -4.72, 11.97], [-5.4, -10.52, 12.93], [-7.05, -6.99, 12.93], [-9.93, -3.59, 13.26], [-7.49, -2.25, 13.26], [-6.22, -8.75, 13.32], [-3.86, 0.0, 13.88], [-8.59, -5.84, 13.88], [-6.22, -2.92, 14.44], [-9.93, -8.08, 14.5], [-7.49, -9.42, 14.5], [-5.4, -1.15, 14.83], [-7.05, -4.68, 14.83], [-9.54, -10.52, 15.77], [-7.89, -6.99, 15.77], [-5.0, -3.59, 16.1], [-7.44, -2.25, 16.1], [-8.71, -8.75, 16.16], [-1.12, 0.0, 16.72], [-6.35, -5.84, 16.72], [-8.71, -2.92, 17.28], [-5.0, -8.08, 17.34], [-7.44, -9.42, 17.34], [-9.54, -1.15, 17.67], [-7.89, -4.68, 17.67], [-5.4, -10.52, 18.61], [-7.05, -6.99, 18.61], [-9.93, -3.59, 18.94], [-7.49, -2.25, 18.94], [-6.22, -8.75, 19.0], [-3.86, 0.0, 19.56], [-8.59, -5.84, 19.56], [-6.22, -2.92, 20.12], [-9.93, -8.08, 20.18], [-7.49, -9.42, 20.18], [-5.4, -1.15, 20.51], [-7.05, -4.68, 20.51], [-9.45, -10.6, 21.53], [-7.97, -6.93, 21.52], [-4.92, -3.68, 21.69], [-7.48, -2.19, 21.72], [-8.72, -8.78, 21.84], [-6.17, -11.63, 22.36], [-6.45, -5.81, 22.49], [-8.71, -2.9, 22.89], [-4.96, -8.07, 23.12], [-7.46, -9.33, 23.07], [-9.64, -1.13, 23.36], [-7.7, -4.42, 23.45], [-5.59, -10.58, 24.37], [-7.16, -6.97, 24.44], [-9.95, -3.69, 24.62], [-7.48, -1.83, 24.45], [-6.23, -8.73, 24.78], [-3.46, -0.13, 25.52], [-8.95, -6.41, 25.5], [-6.08, -2.7, 25.34], [-9.9, -8.25, 25.69], [-7.36, -9.29, 26.12], [-5.06, -1.44, 26.29], [-6.87, -3.87, 26.47], [-10.35, -9.77, 7.27], [-11.95, -7.35, 7.04], [-5.12, -4.0, 7.86], [-2.52, -2.47, 7.45], [-11.26, -8.41, 8.25], [-14.1, -11.25, 8.1], [-3.72, -5.6, 7.84], [-1.4, -2.88, 8.72], [-4.78, -7.33, 8.95], [-12.68, -9.65, 8.85], [-0.57, -1.04, 9.04], [-2.39, -4.75, 9.24], [-4.86, -10.27, 9.96], [-12.27, -7.44, 9.95], [-10.13, -3.54, 10.54], [-2.54, -2.26, 10.37], [-13.61, -8.73, 10.55], [-6.15, -0.08, 11.02], [-11.3, -5.74, 10.97], [-3.78, -2.94, 11.59], [-9.9, -8.01, 11.68], [-12.51, -9.57, 11.74], [-4.53, -1.11, 11.95], [-2.97, -4.72, 11.97], [-10.38, -10.52, 12.93], [-12.03, -6.99, 12.93], [-4.96, -3.59, 13.26], [-2.51, -2.25, 13.26], [-11.2, -8.75, 13.32], [-8.84, 0.0, 13.88], [-3.61, -5.84, 13.88], [-1.24, -2.92, 14.44], [-4.96, -8.08, 14.5], [-12.47, -9.42, 14.5], [-10.38, -1.15, 14.83], [-2.07, -4.68, 14.83], [-4.56, -10.52, 15.77], [-12.87, -6.99, 15.77], [-9.98, -3.59, 16.1], [-2.47, -2.25, 16.1], [-3.73, -8.75, 16.16], [-6.1, 0.0, 16.72], [-11.33, -5.84, 16.72], [-3.73, -2.92, 17.28], [-9.98, -8.08, 17.34], [-12.42, -9.42, 17.34], [-4.56, -1.15, 17.67], [-2.91, -4.68, 17.67], [-10.38, -10.52, 18.61], [-12.03, -6.99, 18.61], [-4.96, -3.59, 18.94], [-2.51, -2.25, 18.94], [-11.2, -8.75, 19.0], [-8.84, 0.0, 19.56], [-3.61, -5.84, 19.56], [-1.24, -2.92, 20.12], [-4.96, -8.08, 20.18], [-12.47, -9.42, 20.18], [-10.38, -1.15, 20.51], [-2.07, -4.68, 20.51], [-4.61, -10.49, 21.46], [-12.87, -7.0, 21.48], [-9.96, -3.62, 21.77], [-2.43, -2.17, 21.82], [-3.79, -8.74, 21.84], [-6.06, -0.03, 22.49], [-11.24, -5.98, 22.39], [-3.73, -2.97, 22.86], [-10.07, -8.15, 22.91], [-12.49, -9.49, 23.02], [-4.74, -1.45, 23.49], [-2.77, -4.65, 23.34], [-10.44, -10.68, 24.39], [-11.92, -6.95, 24.31], [-4.88, -3.87, 24.47], [-2.47, -2.06, 24.87], [-11.29, -8.95, 24.63], [-8.89, -0.01, 25.11], [-3.61, -5.76, 25.02], [-11.1, -3.04, 25.82], [-5.08, -8.08, 26.07], [-12.44, -9.36, 25.93], [-10.08, -1.34, 26.3], [-2.34, -4.55, 26.19], [-7.79, -0.18, 43.35], [-2.75, -4.74, 43.36], [-8.51, -2.8, 42.94], [-9.43, -5.52, 42.96], [-8.64, -2.87, 40.33], [-11.96, -11.35, 40.24], [-1.24, -1.68, 40.23], [-2.09, -4.36, 40.04], [-1.23, -1.7, 37.46], [-7.91, -2.39, 37.28], [-2.1, -4.34, 37.27], [-4.64, -3.08, 37.09], [-2.15, -4.47, 34.44], [-10.5, -1.26, 34.25], [-11.33, -11.0, 34.25], [-7.22, -1.96, 34.07], [-11.39, -10.93, 31.52], [-11.42, -4.06, 31.26], [-7.23, -1.95, 31.36], [-8.03, -4.66, 31.13], [-7.31, -1.75, 28.73], [-10.88, -10.67, 28.0], [-9.91, -0.93, 28.53], [-10.43, -3.62, 28.19], [-6.13, -4.07, 43.35], [-11.05, -8.63, 43.36], [-6.85, -6.69, 42.94], [-7.77, -9.41, 42.96], [-6.98, -6.76, 40.33], [-5.32, -3.57, 40.24], [-9.54, -5.57, 40.23], [-10.39, -8.25, 40.04], [-9.53, -5.59, 37.46], [-6.25, -6.28, 37.28], [-10.4, -8.23, 37.27], [-2.98, -6.97, 37.09], [-10.45, -8.36, 34.44], [-8.84, -5.16, 34.25], [-4.69, -3.21, 34.25], [-5.56, -5.85, 34.07], [-4.7, -3.19, 31.54], [-9.71, -7.83, 31.18], [-5.54, -5.96, 31.29], [-6.48, -8.58, 30.97], [-5.34, -5.91, 28.62], [-3.96, -3.04, 28.36], [-7.7, -4.42, 28.44], [-8.65, -6.93, 28.02], [-4.47, -7.96, 43.35], [-4.41, -0.85, 43.36], [-5.19, -10.58, 42.94], [-1.13, -1.63, 42.96], [-5.32, -10.65, 40.33], [-3.66, -7.46, 40.24], [-7.88, -9.46, 40.23], [-3.75, -0.47, 40.04], [-7.87, -9.48, 37.46], [-4.59, -10.17, 37.28], [-3.76, -0.45, 37.27], [-11.28, -10.86, 37.09], [-3.81, -0.57, 34.44], [-7.18, -9.05, 34.25], [-12.99, -7.1, 34.25], [-13.86, -9.74, 34.07], [-12.98, -7.16, 31.5], [-3.19, -0.05, 31.23], [-13.97, -9.81, 31.3], [-9.87, -0.85, 31.23], [-14.06, -10.04, 28.59], [-12.28, -7.19, 28.0], [-6.26, -8.5, 27.97], [-2.6, -0.03, 28.03]], "relaxed_positions_A": [[-5.37, -9.77, 7.27], [-6.97, -7.35, 7.04], [-10.1, -4.0, 7.86], [-7.5, -2.47, 7.45], [-6.28, -8.41, 8.25], [-9.12, -11.25, 8.1], [-8.7, -5.6, 7.84], [-6.38, -2.88, 8.72], [-9.76, -7.33, 8.95], [-7.7, -9.65, 8.85], [-5.55, -1.04, 9.04], [-7.37, -4.75, 9.24], [-9.84, -10.27, 9.96], [-7.29, -7.44, 9.95], [-5.15, -3.54, 10.54], [-7.52, -2.26, 10.37], [-8.63, -8.73, 10.55], [-1.17, -0.08, 11.02], [-6.32, -5.74, 10.97], [-8.76, -2.94, 11.59], [-4.92, -8.01, 11.68], [-7.53, -9.57, 11.74], [-9.51, -1.11, 11.95], [-7.95, -4.72, 11.97], [-5.4, -10.52, 12.93], [-7.05, -6.99, 12.93], [-9.93, -3.59, 13.26], [-7.49, -2.25, 13.26], [-6.22, -8.75, 13.32], [-3.86, 0.0, 13.88], [-8.59, -5.84, 13.88], [-6.22, -2.92, 14.44], [-9.93, -8.08, 14.5], [-7.49, -9.42, 14.5], [-5.4, -1.15, 14.83], [-7.05, -4.68, 14.83], [-9.54, -10.52, 15.77], [-7.89, -6.99, 15.77], [-5.0, -3.59, 16.1], [-7.44, -2.25, 16.1], [-8.71, -8.75, 16.16], [-1.12, 0.0, 16.72], [-6.35, -5.84, 16.72], [-8.71, -2.92, 17.28], [-5.0, -8.08, 17.34], [-7.44, -9.42, 17.34], [-9.54, -1.15, 17.67], [-7.89, -4.68, 17.67], [-5.4, -10.52, 18.61], [-7.05, -6.99, 18.61], [-9.93, -3.59, 18.94], [-7.49, -2.25, 18.94], [-6.22, -8.75, 19.0], [-3.86, 0.0, 19.56], [-8.59, -5.84, 19.56], [-6.22, -2.92, 20.12], [-9.93, -8.08, 20.18], [-7.49, -9.42, 20.18], [-5.4, -1.15, 20.51], [-7.05, -4.68, 20.51], [-9.45, -10.61, 21.53], [-7.97, -6.93, 21.51], [-4.91, -3.69, 21.67], [-7.48, -2.2, 21.71], [-8.72, -8.78, 21.83], [-6.17, -11.62, 22.37], [-6.45, -5.81, 22.5], [-8.71, -2.9, 22.91], [-4.96, -8.07, 23.1], [-7.45, -9.32, 23.05], [-9.64, -1.13, 23.36], [-7.7, -4.41, 23.45], [-5.59, -10.59, 24.37], [-7.16, -6.96, 24.44], [-9.97, -3.68, 24.61], [-7.51, -1.83, 24.46], [-6.24, -8.73, 24.78], [-3.45, -0.11, 25.53], [-8.95, -6.41, 25.51], [-6.05, -2.67, 25.32], [-9.87, -8.25, 25.65], [-7.4, -9.3, 26.07], [-5.06, -1.4, 26.29], [-6.82, -3.83, 26.46], [-10.35, -9.77, 7.27], [-11.95, -7.35, 7.04], [-5.12, -4.0, 7.86], [-2.52, -2.47, 7.45], [-11.26, -8.41, 8.25], [-14.1, -11.25, 8.1], [-3.72, -5.6, 7.84], [-1.4, -2.88, 8.72], [-4.78, -7.33, 8.95], [-12.68, -9.65, 8.85], [-0.57, -1.04, 9.04], [-2.39, -4.75, 9.24], [-4.86, -10.27, 9.96], [-12.27, -7.44, 9.95], [-10.13, -3.54, 10.54], [-2.54, -2.26, 10.37], [-13.61, -8.73, 10.55], [-6.15, -0.08, 11.02], [-11.3, -5.74, 10.97], [-3.78, -2.94, 11.59], [-9.9, -8.01, 11.68], [-12.51, -9.57, 11.74], [-4.53, -1.11, 11.95], [-2.97, -4.72, 11.97], [-10.38, -10.52, 12.93], [-12.03, -6.99, 12.93], [-4.96, -3.59, 13.26], [-2.51, -2.25, 13.26], [-11.2, -8.75, 13.32], [-8.84, 0.0, 13.88], [-3.61, -5.84, 13.88], [-1.24, -2.92, 14.44], [-4.96, -8.08, 14.5], [-12.47, -9.42, 14.5], [-10.38, -1.15, 14.83], [-2.07, -4.68, 14.83], [-4.56, -10.52, 15.77], [-12.87, -6.99, 15.77], [-9.98, -3.59, 16.1], [-2.47, -2.25, 16.1], [-3.73, -8.75, 16.16], [-6.1, 0.0, 16.72], [-11.33, -5.84, 16.72], [-3.73, -2.92, 17.28], [-9.98, -8.08, 17.34], [-12.42, -9.42, 17.34], [-4.56, -1.15, 17.67], [-2.91, -4.68, 17.67], [-10.38, -10.52, 18.61], [-12.03, -6.99, 18.61], [-4.96, -3.59, 18.94], [-2.51, -2.25, 18.94], [-11.2, -8.75, 19.0], [-8.84, 0.0, 19.56], [-3.61, -5.84, 19.56], [-1.24, -2.92, 20.12], [-4.96, -8.08, 20.18], [-12.47, -9.42, 20.18], [-10.38, -1.15, 20.51], [-2.07, -4.68, 20.51], [-4.61, -10.5, 21.45], [-12.86, -7.0, 21.47], [-9.96, -3.61, 21.76], [-2.45, -2.18, 21.82], [-3.78, -8.74, 21.84], [-6.07, -0.03, 22.49], [-11.25, -5.98, 22.4], [-3.73, -2.98, 22.88], [-10.07, -8.15, 22.9], [-12.49, -9.49, 23.02], [-4.81, -1.5, 23.49], [-2.79, -4.67, 23.34], [-10.44, -10.69, 24.38], [-11.93, -6.96, 24.3], [-4.87, -3.89, 24.47], [-2.5, -2.08, 24.86], [-11.29, -8.95, 24.63], [-8.91, -0.05, 25.15], [-3.63, -5.78, 25.04], [-11.13, -3.05, 25.82], [-5.08, -8.09, 26.05], [-12.43, -9.35, 25.94], [-10.15, -1.34, 26.29], [-2.35, -4.57, 26.18], [-7.7, -0.13, 43.51], [-2.66, -4.69, 43.52], [-8.42, -2.75, 43.1], [-9.34, -5.47, 43.12], [-8.55, -2.82, 40.49], [-11.87, -11.3, 40.4], [-1.15, -1.63, 40.39], [-2.0, -4.31, 40.2], [-1.14, -1.65, 37.62], [-7.82, -2.34, 37.43], [-2.01, -4.29, 37.43], [-4.55, -3.03, 37.25], [-2.06, -4.42, 34.6], [-10.41, -1.22, 34.41], [-11.24, -10.95, 34.41], [-7.13, -1.91, 34.22], [-11.3, -10.88, 31.57], [-11.37, -4.04, 31.37], [-7.17, -1.92, 31.47], [-8.03, -4.65, 31.23], [-7.29, -1.71, 28.74], [-10.87, -10.61, 28.05], [-9.92, -0.91, 28.62], [-10.5, -3.63, 28.21], [-6.04, -4.02, 43.51], [-10.96, -8.58, 43.52], [-6.76, -6.64, 43.1], [-7.68, -9.36, 43.12], [-6.89, -6.71, 40.49], [-5.23, -3.52, 40.4], [-9.45, -5.52, 40.39], [-10.3, -8.2, 40.2], [-9.44, -5.54, 37.62], [-6.16, -6.23, 37.43], [-10.31, -8.18, 37.43], [-2.89, -6.92, 37.25], [-10.36, -8.31, 34.6], [-8.75, -5.11, 34.41], [-4.6, -3.16, 34.41], [-5.47, -5.8, 34.22], [-4.62, -3.16, 31.59], [-9.68, -7.82, 31.29], [-5.49, -5.93, 31.39], [-6.49, -8.58, 31.05], [-5.33, -5.91, 28.62], [-3.97, -3.01, 28.39], [-7.72, -4.42, 28.49], [-8.72, -6.96, 28.03], [-4.38, -7.91, 43.51], [-4.32, -0.8, 43.52], [-5.1, -10.53, 43.1], [-1.04, -1.58, 43.12], [-5.23, -10.6, 40.49], [-3.57, -7.41, 40.4], [-7.79, -9.41, 40.39], [-3.66, -0.42, 40.2], [-7.78, -9.43, 37.62], [-4.5, -10.12, 37.43], [-3.67, -0.4, 37.43], [-11.19, -10.81, 37.25], [-3.72, -0.52, 34.6], [-7.09, -9.0, 34.41], [-12.9, -7.06, 34.41], [-13.77, -9.69, 34.22], [-12.9, -7.11, 31.55], [-3.16, -0.03, 31.35], [-13.91, -9.77, 31.4], [-9.87, -0.85, 31.35], [-14.0, -10.01, 28.62], [-12.26, -7.13, 28.06], [-6.3, -8.55, 28.04], [-2.65, 0.05, 28.06]], "largest_force_eV_per_A": 0.046}, "notes_on_the_results": {"warnings": ["In the slab of RbSmS₂, the elements' potentials have shifted from the bulk's by amounts that differ by 0.30 eV, and their mean places its edges.", "The comparison with measurements had no search of the whole zone, and took every spin–orbit shift from r²SCAN, so it doesn't test how the edges of BiNbO₄ are found here."]}, "run_times": ["structure search with the learned potential PET-MAD and D3 (240 atoms): 740 s on 16 vCPUs (Intel Xeon).", "r²SCAN+rVV10 potentials and edges of a bulk crystal in our DFT code, 2 runs (4 to 24 atoms): 6 to 11 s each on 16 vCPUs (AMD EPYC).", "HSE06 band edges of a bulk crystal in our DFT code (24 atoms): 8 s on 60 vCPUs (AMD EPYC).", "HSE06 band edges of a bulk crystal in our DFT code (4 atoms): 29 s on 16 vCPUs (AMD EPYC).", "r²SCAN+rVV10 relaxation of a slab in our DFT code, 3 runs (72 to 240 atoms): 195 to 1,808 s each on 16 vCPUs (Intel Xeon).", "r²SCAN+rVV10 single point of a slab in our DFT code, 3 runs (72 to 240 atoms): 65 to 332 s each on 16 vCPUs (Intel Xeon).", "HSE06 band edges of BiNbO₄, at listed points and over the zone, in our DFT code (24 atoms): 23 s on 16 vCPUs (Intel Xeon).", "HSE06 band edges of BiNbO₄ over the zone, without and with spin–orbit coupling, each started from r²SCAN, in our DFT code (24 atoms): 399 s on 16 vCPUs (Intel Xeon).", "HSE06 band edges of RbSmS₂, at listed points and over the zone, in our DFT code (4 atoms): 14 s on 16 vCPUs (AMD EPYC)."]}